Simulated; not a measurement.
{"formula": "Tl2CaP4O12", "space_group": "I-4", "property": "orbital make-up of the electronic states", "method": {"name": "r²SCAN, with Löwdin's projections of the states", "program": "our DFT code", "known_error": "In our tests on 61 crystals, our DFT code and VASP agreed within 0.05 eV on a centre and 1 point on a share nine times in ten, but another choice of orbitals often changes a share by 10 to 60% of itself, and typically moves a centre by 0.1 eV, or by 0.3 for an early metal's d and 0.7 for a metal's p."}, "notes": ["Our DFT code projects the states on free atoms' orbitals, made orthogonal by Löwdin's method, and our own script averages over energy, so counts and shares are approximate.", "A shell's centre is the mean energy of the middle 80% of its filled states, over all its element's atoms, and its marks are the means around their 10% and 90% points. Its count includes its share of the bonds, so a formally empty shell has one too.", "Energies are from the valence-band top, and states are counted down to −12 eV, or −17 for Tl 6s. A shell may have gaps between its marks, so its centre is a mean and needn't be a level. Weight in a distant band can pull a mark far out, and the centre too.", "The shares of the highest filled and the lowest empty state are means over any states that are degenerate with them. Those within 0.3 eV can differ, since a flatter band nearby can outweigh that state.", "The rest of the states lies in shells that aren't named, such as most elements' outer s, or in no orbital, as between the atoms. Most metals' empty p shells aren't projected on, so their neighbours' counts and shares take in part of that weight.", "The empty d shell of Ca is projected on for the shares, and not for the counts.", "The d shell of Ca is wide enough to take in part of the neighbours' states, so its weight in the filled states can be too high.", "These states are calculated without spin–orbit coupling, which would split Tl 6p.", "The remaining notes are on the crystal's structure and ground state.", "The gap in r²SCAN is typically 20 to 30% too narrow, by our tests.", "With spin–orbit coupling a gap in r²SCAN is usually too narrow, so it needn't be nearer the real one than the gap without."], "caution": "Some of these results are doubtful; see the notes after them.", "values": {"filled_shells": {"Tl 6s": {"electrons_per_atom": 1.9, "centre_eV": -2.06, "lower_mark_eV": -5.1, "upper_mark_eV": -0.2}, "Tl 6p": {"electrons_per_atom": 0.5, "centre_eV": -3.4, "lower_mark_eV": -5.9, "upper_mark_eV": -1.3}, "P 3p": {"electrons_per_atom": 1.1, "centre_eV": -6.0, "lower_mark_eV": -10.1, "upper_mark_eV": -2.3}, "O 2p": {"electrons_per_atom": 5.0, "centre_eV": -3.23, "lower_mark_eV": -7.4, "upper_mark_eV": -1.1}}, "shares_within_0.3_eV_of_the_valence_band_top_percent": {"O 2p": 49, "Tl 6s": 46, "Tl 6p": 1, "P 3p": 1, "the rest": 3}, "shares_within_0.3_eV_of_the_conduction_band_bottom_percent": {"Tl 6p": 77, "O 2p": 5, "Tl 6s": 3, "Ca 3d": 2, "P 3p": 1, "the rest": 12}, "shares_of_the_highest_filled_state_percent": {"O 2p": 50, "Tl 6s": 46, "P 3p": 1, "Tl 6p": 1, "the rest": 2}, "shares_of_the_lowest_empty_state_percent": {"Tl 6p": 78, "O 2p": 4, "Tl 6s": 2, "Ca 3d": 1, "P 3p": 1, "the rest": 14}}, "structure": {"cell": {"a": 7.527, "c": 9.937}, "sites": [["Tl", "4e", 0, 0, 0.1675], ["Ca", "2c", 0, 0.5, 0.25], ["P", "8g", 0.1586, 0.2137, 0.5308], ["O", "8g", 0.0488, 0.8108, 0.5709], ["O", "8g", 0.1206, 0.6801, 0.0483], ["O", "8g", 0.1828, 0.7407, 0.342]], "relaxed_in": "r²SCAN", "starting_structure": "a guess, made by putting other elements into another crystal's structure, and relaxing or resizing it with learned potentials"}, "ground_state": {"method": "r²SCAN", "program": "our DFT code", "energy_above_hull_meV_per_atom": 0, "magnetic_order": "none"}, "notes_on_the_results": {"notes": ["What a shell has below the lowest energy that is counted, as in the 2s bands of N, O and F, is left out, so its count can be short. That limit may run through a band here, so the marks and centres of P 3p may depend on it."]}, "run_times": {"this_property": ["Our DFT code, r²SCAN single point with density of states, 2 runs (19 atoms, 5×5×5 k-mesh, 11×11×11 k-mesh for the density of states): 28 to 90 s each on 16 vCPUs.", "Of these, the runs added for the analysis of the shells (methods run: r²SCAN) used 24 vCPU-minutes.", "Of these, the runs added for the analysis of the band edges (methods run: r²SCAN) used 7.5 vCPU-minutes.", "A calculation may also rest on runs that weren't added for it."]}}